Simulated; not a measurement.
{"film": "amorphous In–Ga–Mg oxide (In:Ga:Mg = 1:1:1)", "defect": "an oxygen vacancy", "series": "Oxygen vacancies in amorphous In–Ga–Mg oxide (In:Ga:Mg = 1:1:1), from site to site", "method": "Plane-wave PAW DFT in our DFT code, at the one k-point (¼, ¼, ¼) and at the film's own fixed lattice. r²SCAN found the structures, with the middle of a smooth cutoff at 330 eV in the searches and then at 540 eV. HSE06, DD-PBE0 and HISS are single points at those structures, at 510 eV. DD-PBE0 has 1/ε∞ = 0.3 of exact exchange, by the film's calculated ε∞, and HISS is a double range-separated hybrid. An even number of electrons was relaxed without spin, and then tested for a lower magnetic state in r²SCAN, but in the hybrids only at saddles with a narrow gap. \"HSE06, relaxed\" is no single point, but has each structure converged again in HSE06. At each charge DFT relaxed starting structures about the site, and for a full shell that stayed there a learned potential proposed more. The lowest form at the site was taken, which needn't be the lowest in the cell. Where hops were searched, it then settled, step by step, into any lower minimum that it reaches with its electrons kept, either over less than 0.2 eV or, if that minimum is no hop away, by a way no higher than its lowest hop. Values are for the settled form unless they say otherwise. A vacancy lies at that O site of the perfect film which is left over when all O are matched to those by the least movement, so it can move while trapped electrons stay on some of the same metals. An ionised one often settles at another site, and its main level then includes that move. Annealing, which wasn't done, would let an ionised one find lower sites and the glass close up further about it, and so raise its levels. Where no other start held two electrons, some moved metals or an O by 1 to 3 Å to make room for them, and how fast such a form arises is unknown. A hop moves an O or H by over 1.5 Å to another site, or changes what an H is bonded to. It keeps any trapped electrons at every minimum and saddle on its way, and in r²SCAN has a barrier back of at least 0.15 eV. Its barrier is r²SCAN's highest saddle over the start, with no zero-point energy or correction for images. Where it has several, those within 0.1 eV of that one were tested too, and some lower ones, as where its prefactor is large. Its rate adds the waiting time over any of them that lengthens the wait by a quarter or more in some method. An untested one may still be the slowest. A rate is along that one way, and counts no time in any minimum but the start. A hop's end may fall further. A single hop may be undone, so these aren't the activation energies of diffusion. Climbing-image nudged elastic bands (NEBs) ran towards the likeliest neighbouring minima. A saddle was sought at each hump, and any that converged was relaxed down both sides, until saddles, or NEBs with no hump, joined the two ends, or a few rounds had run. The lowest hops found are given, with each sort of end in turn. Rates are from harmonic transition-state theory with quantum modes and no thermal expansion, times Skodje and Truhlar's tunnelling factor for a parabolic barrier. A prefactor is one saddle's rate divided by exp(−barrier/kT), so it includes the zero-point energy, which the barrier leaves out. Every method's rate has r²SCAN's prefactor, in which any other mode within 15 cm⁻¹ of zero counts as 15. The modes are the whole cell's, at the lower cutoff. Structures and charges are r²SCAN's. A metal counts as bonded to O and to H within 2.65 and 2.45 Å for In, 2.35 and 2.2 Å for Ga and 2.65 and 2.45 Å for Mg. A bond to O is broken or made if it passes that by 0.15 Å on both sides. Coordinates are in Å from the O, the vacant site, the H or the middle of two H.", "film's_making": "The film is modelled by 6 cubic and periodic cells of 154 atoms, with no surface and no hydrogen of their own. They're fully oxidised (In at +3, Ga at +3, Mg at +2), so no cation dopes them, and they have no carriers. A learned potential cooled each from a melt, at 30 K/ps from 1,900 to 700 K, at no pressure. Its cations began mixed at random, and cells so small can't show whether they would separate. r²SCAN relaxed the cells to zero pressure, though a cube keeps a shear stress, mostly of 1 to 2 GPa, and aged them: it put a vacancy (neutral, and +2) or a proton at each O, or a hydride beside each metal atom, relaxed, undid that and relaxed again, and kept forms that were over 0.04 eV lower with no O–O or metal–metal bond. A wider search can still find lower ones. A sputtered or ALD film isn't made so, and its structure may differ.", "known_errors": "A random sample of defects was repeated, across some tens of amorphous oxides of In or Sn with various other cations. At the same structures, 55 r²SCAN barriers differed in VASP by 0.04 eV (root mean square; 5% of their mean). Against the RPA at the same structures, 227 barriers differed by 14% of their mean in r²SCAN, 8% in HSE06, 7% in DD-PBE0 and 18% in HISS (root mean squares). On average r²SCAN's were 7% lower, and HISS's 7% higher. The following tests are of the same methods in amorphous In–Ga–Zn oxides, and not in this film. At 34 sites r²SCAN's search was repeated with twice the effort and another seed. Of their 50 lowest barriers, 37 stayed within 0.05 eV. The rest moved by a median of 24%, and three several-fold, mostly as the defect began in another form. At the full cutoff and with opposite finite differences, 12 hops' r²SCAN prefactors moved by 0.08 of a decade (root mean square; 20%), but the harmonic approximation itself wasn't tested. Converged again in cells eight times as large, in r²SCAN at the lower cutoff, 61 barriers moved by 0.10 eV (root mean square; 12% of their mean), and most where the defect rearranges the film widely. Nine more had saddles whose filled level lay over r²SCAN's conduction edge or within 0.3 eV of it, and at least four of those ionised. Even with their electrons kept at the defect, the nine fell by 25% on average (17% in HSE06 at those structures), and two by over 75%. ", "lab_check": "Nothing that this method gives for defects in this film has been checked against measurements. Against six measured amorphous oxides with Sn or Mg, HSE06's gaps were on average 31% too narrow, and HISS's and DD-PBE0's 12 and 15% off (root mean squares). What follows is of the same method in oxides of In, Ga and Zn alone. We found no measured barrier or rate that is known to be this defect's, so these values are unchecked. Models of films' anneals and transistors' drift that were built on like calculations have missed their tests against measurements.", "cell": {"atoms": "In22 Ga22 Mg22 O88", "side_Å": 12.46, "film's_density_g/cm³": 5.2}, "site": "cell 4, site 123 (In2GaMg), an O that was chosen at random, apart from its cell's others", "charges": [{"charge": "+2", "start": {"vacant_O_site_in_the_perfect_film,_which_isn't_the_chosen_one": {"its_metals_(and_how_many_O_each_has)": "Mg at 1.96 Å (5 O), Mg at 2.03 Å (5 O), In at 2.12 Å (5 O), In at 2.15 Å (6 O)", "Bader_charge_e": -1.46, "electron's_potential_energy_over_the_mean_at_O_eV": 0.22}}, "search": "30 relaxations at neighbouring places, 77 NEBs and 74 saddles", "hops": [{"hop": "the vacancy moves", "saddles_on_the_way": 2, "film's_change": {"furthest_move": "O by 1.88 Å", "move_over_0.5_Å": "4 O and 3 Mg", "bonds_broken": "3 In–O and 5 Mg–O", "bonds_made": "3 In–O and 4 Mg–O"}, "saddle": {"its_unstable_mode_moves_most": "O", "moving_O's_metals": "Ga at 1.80 Å (4 O), In at 2.25 Å (6 O), In at 2.63 Å (6 O)", "atoms_within_3.5_Å_of_the_moving_O_xyz": "O 0.00 0.00 0.00; Ga -0.70 -1.42 -0.86; In 1.93 0.21 1.14; O 0.93 2.21 0.92; In 1.14 1.95 -1.34; In -2.11 1.27 -1.20; O 2.43 0.28 -1.28; O -2.36 -0.82 -1.46; O 0.29 -1.65 -2.42; O -0.83 -2.89 0.21; O -2.22 2.02 0.71; Ga -0.73 2.55 1.72; O 2.21 -2.02 1.26; In 0.34 -2.68 1.86; O -0.70 2.80 -1.82; Ga 2.04 -1.00 -2.58", "imaginary_wavenumber_cm⁻¹": 80}, "end": {"metals_about_the_emptied_site": "In2Ga"}, "end_over_the_start_eV": {"r²SCAN": -0.08, "HSE06": -0.21, "DD-PBE0": -0.26, "HISS": -0.38, "HSE06, relaxed": -0.21}, "barrier_eV": {"r²SCAN": 0.67, "HSE06": 0.6, "DD-PBE0": 0.57, "HISS": 0.5, "HSE06, relaxed": 0.62}, "barrier's_range_across_methods": {"eV": 0.17, "percent_of_their_mean": 28}, "zero-point_change_eV": 0.01, "rates": {"100 °C": {"prefactor_THz": 4.3, "log10_of_the_rate_per_second": {"r²SCAN": 3.6, "HSE06": 4.5, "DD-PBE0": 4.9, "HISS": 5.9, "HSE06, relaxed": 4.3}, "range_in_decades": 2.2}, "250 °C": {"prefactor_THz": 4.9, "log10_of_the_rate_per_second": {"r²SCAN": 6.3, "HSE06": 6.9, "DD-PBE0": 7.2, "HISS": 7.9, "HSE06, relaxed": 6.8}, "range_in_decades": 1.6}, "400 °C": {"prefactor_THz": 5.2, "log10_of_the_rate_per_second": {"r²SCAN": 7.7, "HSE06": 8.2, "DD-PBE0": 8.4, "HISS": 9.0, "HSE06, relaxed": 8.1}, "range_in_decades": 1.2}}}, {"hop": "the vacancy moves", "saddles_on_the_way": 3, "film's_change": {"furthest_move": "O by 2.40 Å", "move_over_0.5_Å": "6 O and 2 Mg", "bonds_broken": "3 In–O, 1 Ga–O and 6 Mg–O", "bonds_made": "2 In–O, 2 Ga–O and 5 Mg–O"}, "saddle": {"its_unstable_mode_moves_most": "O", "moving_O's_metals": "In at 2.04 Å (4 O), Ga at 2.31 Å (5 O), In at 2.35 Å (6 O), Mg at 2.40 Å (5 O)", "atoms_within_3.5_Å_of_the_moving_O_xyz": "O 0.00 0.00 0.00; In 0.08 0.56 1.96; Ga -0.31 -0.68 -2.19; In -1.21 1.94 -0.52; Mg 0.67 -2.29 0.25; O 0.95 -1.85 -1.67; Mg 2.02 1.81 -0.20; O -0.25 1.28 -2.43; O -2.71 0.58 0.01; O 1.59 1.95 1.71; O 3.07 0.14 -0.27; O -2.04 -1.42 -1.93; O -1.31 2.34 1.66; O 0.14 -2.28 2.21; O 0.48 3.21 -0.47; Ga -3.12 -1.12 -0.45", "imaginary_wavenumber_cm⁻¹": 103}, "end": {"metals_about_the_emptied_site": "In3Mg"}, "end_over_the_start_eV": {"r²SCAN": 0.19, "HSE06": 0.04, "DD-PBE0": -0.01, "HISS": -0.13, "HSE06, relaxed": 0.06}, "barrier_eV": {"r²SCAN": 0.71, "HSE06": 0.6, "DD-PBE0": 0.54, "HISS": 0.44, "HSE06, relaxed": 0.62}, "barrier's_range_across_methods": {"eV": 0.26, "percent_of_their_mean": 45}, "zero-point_change_eV": 0.01, "other_saddles_that_slow_it": [{"over_r²SCAN's_highest_eV": {"r²SCAN": -0.06, "HSE06": -0.06, "DD-PBE0": -0.06, "HISS": -0.05}, "imaginary_wavenumber_cm⁻¹": 89, "zero-point_change_eV": 0.02, "prefactor_THz": {"100 °C": 1.6, "250 °C": 1.9, "400 °C": 2.1}}], "rates": {"100 °C": {"prefactor_THz": 6.4, "log10_of_the_rate_per_second": {"r²SCAN": 3.0, "HSE06": 4.5, "DD-PBE0": 5.3, "HISS": 6.5, "HSE06, relaxed": 4.3}, "range_in_decades": 3.5}, "250 °C": {"prefactor_THz": 7.6, "log10_of_the_rate_per_second": {"r²SCAN": 5.7, "HSE06": 6.8, "DD-PBE0": 7.3, "HISS": 8.2, "HSE06, relaxed": 6.6}, "range_in_decades": 2.5}, "400 °C": {"prefactor_THz": 8.1, "log10_of_the_rate_per_second": {"r²SCAN": 7.2, "HSE06": 8.1, "DD-PBE0": 8.5, "HISS": 9.2, "HSE06, relaxed": 7.9}, "range_in_decades": 1.9}}, "notes": ["Its rates count the other saddle given too, while the barrier and the prefactor beside them are those of r²SCAN's highest alone. A height over it is from single points at both saddles, as the search left them, with spin tested only at a narrow gap. Relaxed HSE06 takes HSE06's."]}, {"hop": "the vacancy moves", "saddles_on_the_way": 4, "film's_change": {"furthest_move": "O by 2.81 Å", "move_over_0.5_Å": "8 O, 2 Mg and 2 In", "bonds_broken": "6 In–O, 1 Ga–O and 8 Mg–O", "bonds_made": "7 In–O, 2 Ga–O and 4 Mg–O"}, "saddle": {"its_unstable_mode_moves_most": "O", "moving_O's_metals": "Ga at 1.97 Å (5 O), Mg at 2.00 Å (5 O), In at 2.00 Å (5 O)", "atoms_within_3.5_Å_of_the_moving_O_xyz": "O 0.00 0.00 0.00; Ga -0.75 1.67 0.73; Mg 1.38 1.00 -1.06; In -0.67 -1.77 0.67; O -0.65 2.14 -1.10; O 0.41 1.58 2.19; O 2.03 -0.94 -1.84; In -1.82 0.78 -2.17; Mg 0.96 -0.12 2.84; O -2.69 -1.55 0.41; O -0.16 -1.68 2.67; O -0.03 -3.13 -0.84; O -2.47 1.59 1.39; In 0.20 -1.95 -2.65; O 3.07 1.66 0.17", "imaginary_wavenumber_cm⁻¹": 91}, "end": {"metals_about_the_emptied_site": "In3Mg"}, "end_over_the_start_eV": {"r²SCAN": 0.11, "HSE06": 0.09, "DD-PBE0": 0.06, "HISS": 0.05, "HSE06, relaxed": 0.11}, "barrier_eV": {"r²SCAN": 0.91, "HSE06": 0.93, "DD-PBE0": 0.95, "HISS": 1.0, "HSE06, relaxed": 0.96}, "barrier's_range_across_methods": {"eV": 0.09, "percent_of_their_mean": 9}, "zero-point_change_eV": -0.01, "rates": {"100 °C": {"prefactor_THz": 5.0, "log10_of_the_rate_per_second": {"r²SCAN": 0.4, "HSE06": 0.1, "DD-PBE0": -0.1, "HISS": -0.8, "HSE06, relaxed": -0.3}, "range_in_decades": 1.2}, "250 °C": {"prefactor_THz": 5.1, "log10_of_the_rate_per_second": {"r²SCAN": 3.9, "HSE06": 3.8, "DD-PBE0": 3.6, "HISS": 3.1, "HSE06, relaxed": 3.5}, "range_in_decades": 0.8}, "400 °C": {"prefactor_THz": 5.1, "log10_of_the_rate_per_second": {"r²SCAN": 5.9, "HSE06": 5.7, "DD-PBE0": 5.6, "HISS": 5.2, "HSE06, relaxed": 5.5}, "range_in_decades": 0.6}}}]}, {"charge": "0", "start": {"vacant_O_site_in_the_perfect_film": {"its_metals_(and_how_many_O_each_has)": "Ga at 2.08 Å (5 O), In at 2.08 Å (4 O), Mg at 2.20 Å (5 O), In at 2.21 Å (5 O)", "Bader_charge_e": -1.34, "electron's_potential_energy_over_the_mean_at_O_eV": -0.42}, "trapped_electrons": {"of_the_highest_filled_level": "In with 3 O has 29% (and gains 0.77 e), In with 4 O has 12% (and gains 0.31 e)", "closest_of_those_metals": "In–In at 2.98 Å, against 3.43 in the perfect film"}}, "search": "13 relaxations at neighbouring places, 9 NEBs and 11 saddles", "ionising": "It can give electrons to the conduction band. In r²SCAN the lowest such way found has its top 1.20 eV over the start. That is only an upper bound, and has no rate, since the band lies well over its true edge at this k-point. That way is lower than any hop that was found at this charge, so in r²SCAN it would probably ionise first.", "hops": [{"hop": "the vacancy moves", "saddles_on_the_way": 1, "film's_change": {"furthest_move": "O by 2.16 Å", "move_over_0.5_Å": "4 O and 2 In", "bonds_broken": "1 Ga–O and 1 Mg–O", "bonds_made": "2 In–O"}, "saddle": {"its_unstable_mode_moves_most": "O", "moving_O's_metals": "Ga at 1.82 Å (4 O), In at 2.04 Å (4 O), Mg at 2.25 Å (5 O)", "atoms_within_3.5_Å_of_the_moving_O_xyz": "O 0.00 0.00 0.00; Ga -1.16 0.85 -1.12; In -0.19 -0.62 1.93; Mg 2.14 -0.66 -0.19; O 1.94 -0.62 1.84; O -0.27 0.44 -2.71; Ga -1.96 -2.20 -0.28; O -0.75 2.66 -1.17; In 1.40 2.44 1.26; O -1.92 -1.69 -2.01; O 1.84 -2.50 -1.00; O 2.55 -0.06 -2.07; Ga 1.43 1.16 -2.75; O -2.97 1.21 -1.29", "imaginary_wavenumber_cm⁻¹": 262}, "end": {"trapped_electrons": {"of_the_highest_filled_level": "In with 4 O has 17% (and gains 0.56 e), Ga with 3 O has 17% (and gains 0.61 e)", "closest_of_those_metals": "In–Ga at 2.65 Å, against 3.46 in the perfect film"}, "metals_about_the_emptied_site": "InGa2"}, "end_over_the_start_eV": {"r²SCAN": 0.45, "HSE06": 0.42, "DD-PBE0": 0.4, "HISS": 0.31, "HSE06, relaxed": 0.42}, "barrier_eV": {"r²SCAN": 2.05, "HSE06": 2.18, "DD-PBE0": 2.24, "HISS": 2.31, "HSE06, relaxed": 2.16}, "barrier's_range_across_methods": {"eV": 0.26, "percent_of_their_mean": 12}, "zero-point_change_eV": -0.03, "rates": {"100 °C": {"prefactor_THz": 120.0, "log10_of_the_rate_per_second": {"r²SCAN": -13.6, "HSE06": -15.4, "DD-PBE0": -16.1, "HISS": -17.1, "HSE06, relaxed": -15.1}, "range_in_decades": 3.6}, "250 °C": {"prefactor_THz": 120.0, "log10_of_the_rate_per_second": {"r²SCAN": -5.6, "HSE06": -6.9, "DD-PBE0": -7.5, "HISS": -8.2, "HSE06, relaxed": -6.8}, "range_in_decades": 2.5}, "400 °C": {"prefactor_THz": 120.0, "log10_of_the_rate_per_second": {"r²SCAN": -1.3, "HSE06": -2.3, "DD-PBE0": -2.7, "HISS": -3.2, "HSE06, relaxed": -2.1}, "range_in_decades": 2.0}}, "notes": ["At the saddle, in r²SCAN, HSE06, DD-PBE0, HISS and relaxed HSE06, two electrons are unpaired, though the structure was found without spin."]}], "notes": ["The search went on past any minimum in which its electrons stayed on the same two metals, or in the same lone pair of a Sn, Sb or Ge, and counted that as its own site."]}], "note_on_the_runs": "A run of rough relaxations has up to four, with the time of all and the steps of the longest.", "run_times": ["rough r²SCAN relaxations of a search, in our DFT code, 14 runs (153 atoms): 106 to 999 s each on 4 vCPUs (AMD EPYC, Intel Xeon).", "rough r²SCAN bands, with their saddles and descents, in our DFT code, 86 runs (153 atoms): 127 to 2,643 s each on 4 vCPUs (AMD EPYC, Intel Xeon).", "r²SCAN saddle search and single point, in our DFT code, 5 runs (153 atoms): 148 to 962 s each on 8 vCPUs (AMD EPYC, Intel Xeon).", "single points in HSE06, DD-PBE0, HISS, with the search for lower states, in our DFT code, 8 runs (153 atoms): 39 to 95 s each on one H100.", "HSE06 saddle search and single point, in our DFT code, 4 runs (153 atoms): 31 to 68 s each on one H100.", "r²SCAN relaxation and single point, in our DFT code, 4 runs (153 atoms): 126 to 221 s each on 8 vCPUs (AMD EPYC, Intel Xeon).", "HSE06 relaxation and single point, in our DFT code, 4 runs (153 atoms): 22 to 36 s each on one H100.", "the whole cell's rough r²SCAN force constants, by finite differences, in our DFT code, 8 runs (153 atoms): 145 to 182 s each on one H100.", "single points in r²SCAN, HSE06, DD-PBE0, HISS, with the search for lower states, in our DFT code, 4 runs (153 atoms): 40 to 45 s each on one H100."]}